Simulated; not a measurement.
{"material": "perovskite BaTiO₃ with 4 Sr for Ba and 4 Zr for Ti in 8 formula units, with its cations in a quasi-random order, stress-free", "wanted": "its energy against competing phases", "series": ["perovskite BaTiO₃ with n times 1 Sr for Ba and 1 Zr for Ti, with its cations in a quasi-random order, stress-free: the share changes", "perovskite BaTiO₃ with 4 M for Ba and 4 Zr for Ti in 8 formula units, with its cations in a quasi-random order, stress-free: M changes", "perovskite BaTiO₃ with 4 Sr for Ba and 4 M for Ti in 8 formula units, with its cations in a quasi-random order, stress-free: M changes", "perovskite BaTiO₃ with 4 Sr for Ba in 8 formula units, made neutral, with its cations in a quasi-random order, stress-free: what makes it neutral changes", "perovskite ATiO₃ with 4 Sr for A and 4 Zr for Ti in 8 formula units, with its cations in a quasi-random order, stress-free: A changes"], "method": "Plane-wave PAW DFT in VASP 6.6.1 (a patched build, r10), at 0 K and without spin, in a neutral periodic cell, Ba₄Sr₄Ti₄Zr₄O₂₄. It has a cutoff of 600 eV, mostly the GW potentials, a correction for Pulay stress, and 8 k-points, moved a quarter of a step off Γ. Its cations' order is the one in that cell whose pair correlations are nearest to a random alloy's. The learned potential PET-MAD searched for distortions from 34 shaken starts, and PBEsol relaxed its lowest 3 minima and went on from the lowest. As the cell repeats, its added Sr and Zr atoms form an endless network of sites under 4 Å apart. Each functional relaxed the atoms and the lattice itself, and went on downhill wherever a vibration at Γ was unstable, alone or with a strain, whose stiffness was taken from the learned potential. So only distortions with this cell's period were tried. Each other phase has its own search and relaxations, in a cell and on a k-mesh of its own. HSE06's energies are for the r²SCAN+rVV10 structures, as PBEsol's on a fine k-mesh plus the hybrid's change from it on a coarse one.", "definitions": "A formula unit is that of the undoped host, BaTiO₃, with its share of any added or missing atoms. Energies have no zero-point or thermal part, and no surfaces. A cell's framework is the bonds of the cations on Ti's sites, up to 1.3 times each one's mean length. The cell counts as its phase while it keeps most of the ideal framework's bonds, gains few others, and keeps roughly its shape, so it may be tilted, distorted, or rebuilt around a dopant. Coordinations are Hoppe's effective ones. Other compounds of these elements, which weren't tried, may lie lower.", "known_errors": ["These energies have no check against measurements for such oxides.", "In four cases, finer k-meshes moved these energies by up to 1.5 meV per formula unit (6% of that difference), and HSE06's by up to 4 meV (1% of that one).", "A doped cell is one arrangement, and not an average over them. So the arrangement, and the cell's shape, can decide the sign of a change, and of a trend with the share.", "The learned potential slightly favours polar forms. Of the first 135 cells that were searched again from another seed, two ended lower, by 1 and 4 meV per formula unit. "], "a_formula_unit_could_split_into": {"perovskite BaTiO₃": 0.5, "perovskite SrZrO₃": 0.5}, "its energy over the compounds into which it could split, in meV per formula unit": {"r²SCAN+rVV10": 46.5, "PBEsol": 57.4, "LDA": 70.3, "HSE06": 36.7, "methods_agree_on_the_sign": "yes"}, "each_phase_in_r²SCAN+rVV10": {"perovskite": {"space_group": "P1", "a_b_c_A": [4.067, 4.069, 4.043], "volume_per_formula_unit_A3": 66.9, "mean_bond_A_and_coordination": {"Ba": [2.86, 11.2], "Sr": [2.777, 10.4], "Ti": [1.947, 5.2], "Zr": [2.081, 5.9]}, "framework's_bonds": {"ideal": 48, "lost": 0, "new": 0}, "largest_shift_from_an_ideal_site_A": 0.42, "HSE06_gap_eV": 4.18}, "perovskite BaTiO₃": {"space_group": "R3m", "a_b_c_A": [4.005, 4.005, 4.007], "volume_per_formula_unit_A3": 64.27, "mean_bond_A_and_coordination": {"Ba": [2.829, 11.9], "Ti": [1.952, 5.1]}, "framework's_bonds": {"ideal": 24, "lost": 0, "new": 0}, "largest_shift_from_an_ideal_site_A": 0.19, "HSE06_gap_eV": 3.87}, "perovskite SrZrO₃": {"space_group": "Pnma", "a_b_c_A": [4.103, 4.103, 4.095], "volume_per_formula_unit_A3": 68.93, "mean_bond_A_and_coordination": {"Sr": [2.671, 7.8], "Zr": [2.097, 6.0]}, "framework's_bonds": {"ideal": 24, "lost": 0, "new": 0}, "largest_shift_from_an_ideal_site_A": 0.45, "HSE06_gap_eV": 5.35}}, "run_times": ["a search with the learned potential PET-MAD, 3 runs (20 to 40 atoms): 70 to 271 s each on 16 vCPUs (AMD EPYC).", "PBEsol relaxation in VASP, 4 runs (40 atoms): 277 to 673 s each on 32 vCPUs (AMD EPYC, Intel Xeon).", "PBEsol forces on displaced atoms in VASP, 13 runs (40 atoms): 1,467 to 3,088 s each on 32 vCPUs (AMD EPYC, Intel Xeon).", "r²SCAN+rVV10 relaxation in VASP, 2 runs (40 atoms): 783 to 1,547 s each on 32 vCPUs (AMD EPYC, Intel Xeon).", "PBEsol permittivity and Born charges by perturbation theory in VASP, 2 runs (40 atoms): 1,961 to 2,799 s each on 32 vCPUs (AMD EPYC).", "r²SCAN+rVV10 forces on displaced atoms in VASP, 7 runs (40 atoms): 1,114 to 1,975 s each on 32 vCPUs (AMD EPYC, Intel Xeon).", "r²SCAN+rVV10 relaxation under constant forces in VASP, 2 runs (40 atoms): 1,164 to 1,336 s each on 32 vCPUs (AMD EPYC, Intel Xeon).", "r²SCAN+rVV10 levels on a fine mesh in VASP (40 atoms): 1,216 s on 32 vCPUs (AMD EPYC).", "PBEsol relaxation under constant forces in VASP, 2 runs (40 atoms): 279 to 575 s each on 32 vCPUs (AMD EPYC, Intel Xeon).", "PBEsol levels on a fine mesh in VASP, 2 runs (40 atoms): 667 to 684 s each on 32 vCPUs (AMD EPYC, Intel Xeon).", "LDA relaxation in VASP (40 atoms): 504 s on 32 vCPUs (AMD EPYC).", "LDA forces on displaced atoms in VASP, 5 runs (40 atoms): 282 to 1,564 s each on 32 vCPUs (AMD EPYC, Intel Xeon).", "LDA permittivity and Born charges by perturbation theory in VASP (40 atoms): 1,482 s on 32 vCPUs (AMD EPYC).", "LDA relaxation under constant forces in VASP, 3 runs (40 atoms): 268 to 1,253 s each on 32 vCPUs (AMD EPYC).", "LDA levels on a fine mesh in VASP (40 atoms): 510 s on 32 vCPUs (Intel Xeon).", "HSE06 single point in VASP, 3 runs (20 to 40 atoms): 410 to 1,313 s each on 32 vCPUs (AMD EPYC, Intel Xeon).", "dielectric-dependent hybrid single point in VASP (40 atoms): 1,084 s on 32 vCPUs (Intel Xeon).", "PBEsol relaxation in VASP, 6 runs (20 atoms): 110 to 265 s each on 16 vCPUs (AMD EPYC, Intel Xeon).", "PBEsol forces on displaced atoms in VASP, 4 runs (20 atoms): 511 to 845 s each on 16 vCPUs (AMD EPYC, Intel Xeon).", "r²SCAN+rVV10 relaxation in VASP, 2 runs (20 atoms): 628 to 877 s each on 16 vCPUs (AMD EPYC).", "PBEsol permittivity and Born charges by perturbation theory in VASP, 2 runs (20 atoms): 721 to 1,120 s each on 16 vCPUs (AMD EPYC, Intel Xeon).", "r²SCAN+rVV10 forces on displaced atoms in VASP, 4 runs (20 atoms): 716 to 859 s each on 16 vCPUs (AMD EPYC, Intel Xeon).", "LDA relaxation in VASP, 2 runs (20 atoms): 174 to 265 s each on 16 vCPUs (AMD EPYC, Intel Xeon).", "LDA forces on displaced atoms in VASP, 3 runs (20 atoms): 176 to 689 s each on 16 vCPUs (AMD EPYC).", "PBEsol levels on a fine mesh in VASP, 2 runs (20 atoms): 223 to 291 s each on 16 vCPUs (AMD EPYC)."]}